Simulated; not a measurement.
{"material": "P3₁21 BaZnO₂(0001) on R-3m Ba₃Nb₂O₈(0001)", "family": "junctions of semiconductors and insulators", "design": {"substrate": "Ba3Nb2O8", "film": "BaZnO2", "fit": 1}, "method": "One abrupt interface between two stoichiometric slabs in vacuum, at 0 K, with the film strained to the substrate. Indices are on the axes of each space group's standard setting. Each crystal was relaxed beforehand in r²SCAN+rVV10 in VASP. The learned potential PET-MAD ranked its faces and endings, and with D3 chose the arrangement, and but for magnetic metals and some other magnets set the film's thinning and inner displacements and each slab's far face, which DFT holds as they are. r²SCAN+rVV10 in our DFT code (PAW, 480 eV, dipole correction) relaxed up to 6 Å on each side of the interface, and the same atoms of each slab alone, for up to three pairs of endings. The values are those of the pair with the highest work of separation less the cost of its two cuts, which is the potential's less what the bare slabs gain in DFT. Band edges are those of the unstrained bulk crystals in HSE06, plus any spin–orbit shift from r²SCAN in VASP, lined up by the atoms' potentials in each slab's middle, and followed to the interface along any field there.", "check_against_measurements": {"summary": "The valence offsets were compared with published measurements on 103 pairs, whatever face was measured, and the conduction offsets on 40, many of them derived from measured gaps. They were 0.91 and 0.93 eV off (root mean square). Half of the valence offsets were within 0.38 eV, but 19 missed by over 1 eV, and the worst by 3.9 eV. Sorted afterwards, those with a face that is said to be made neutral by a partly filled plane, or with a warning of a field, did no better than predicting no change, and those with a gap of over 6 eV were about 1.2 eV off. The work and the dipole are unchecked. About a fifth of the library was added after this comparison: most of its magnets, ordered alloys and semimetals, every crystal of over 24 atoms, and those with Pr, Nd or a noble gas.", "properties": {"valence offset": {"bar": "missed, with a mean error in a change of 0.92 eV, against a bar of 0.35 and 1.76 for predicting no change", "least_change_taken_as_resolved": "0.95 eV"}, "conduction offset": {"bar": "missed, with a mean error in a change of 0.70 eV, against a bar of 0.35 and 1.42 for predicting no change", "least_change_taken_as_resolved": "0.95 eV"}}}, "known_limit": "Our DFT code often warns that a k-mesh, which is shifted off Γ, lacks the crystal's symmetry. For 107 bulk crystals with that warning, the HSE06 gaps were within 0.1 eV of VASP's. Its effect on the slabs is untested.", "warnings": ["Nothing tests how far the two crystals would react in time, or whether this interface could be grown. Other faces, endings or oxygen contents can give very different values."], "caution": "Some of these results are doubtful; see the notes after them.", "substrate": {"formula": "Ba3Nb2O8", "space_group": "R-3m", "lattice_lengths_A": [6.006, 6.006, 21.349], "face": "(0001)", "cells_in_the_ending": 1, "outer_planes_before_relaxing": "Ba, O₃ at 0.7 Å, Nb at 1.3 Å, O at 2.6 Å", "on_the_relaxed_bare_face": "each element's outermost atom lies at a depth of 0.0 Å for Ba, 0.4 Å for O and 1.2 Å for Nb", "hse06_gap_eV": 6.19, "r2scan_rvv10_gap_without_spin_orbit_coupling_eV": 5.24, "spin_orbit_coupling_included": true, "bare_ionisation_energy_eV": 5.45, "bare_electron_affinity_eV": -0.74}, "film": {"formula": "BaZnO2", "space_group": "P3_121", "lattice_lengths_A": [5.863, 5.863, 6.701], "face": "(0001)", "cells_in_the_ending": 2, "outer_planes_before_relaxing": "O, Zn₂ at 0.8 Å, Ba₂O₂ at 1.8 Å, O₂ at 2.2 Å", "on_the_relaxed_bare_face": "each element's outermost atom lies at a depth of 0.0 Å for O, 0.1 Å for Zn and 0.7 Å for Ba", "note": "The lattice lengths are the unstrained crystal's, and the bare levels the strained film's.", "hse06_gap_eV": 3.98, "r2scan_rvv10_gap_without_spin_orbit_coupling_eV": 2.82, "spin_orbit_coupling_included": true, "bare_ionisation_energy_eV": 5.68, "bare_electron_affinity_eV": 1.7}, "fit": "2 cells of BaZnO₂(0001) on 2 of Ba₃Nb₂O₈(0001), with [11-20] along [1-210], in 62.5 Å² and 150 atoms; the film is strained by +2.4% and +2.4% in the plane and −2.3% along its normal", "values": {"valence_offset_eV": 2.05, "conduction_offset_eV": -0.16, "work_of_separation_J_per_m2": 1.52, "shortest_distance_across_A": 2.07, "interface_dipole_eV": 2.28, "alignment": "straddling (type I), with the lower conduction edge in BaZnO₂ and the higher valence edge in BaZnO₂"}, "standard_errors": {}, "definitions": {"valence_offset_eV": "The film's valence edge less the substrate's.", "conduction_offset_eV": "The film's conduction edge less the substrate's.", "work_of_separation_J_per_m2": "The energy to part the interface into two relaxed slabs, with the film still strained.", "shortest_distance_across_A": "The shortest distance between an atom of the substrate and one of the film.", "interface_dipole_eV": "How far joining raises the film's levels against the substrate's, from where a common vacuum level puts them."}, "search": ["the learned potential PET-MAD, with D3's dispersion, relaxed 48 placings of 3 pairs of endings, and has a work of separation of 1.50 J/m² for this one", "Ba₃Nb₂O₈ ends, before relaxing and in one cell of its face, in Ba, O₃ at 0.7 Å, Nb at 1.3 Å, O at 2.6 Å", "BaZnO₂(0001) is made neutral by a partly filled outer plane, and ends, before relaxing and in 2 cells of its face, in O, Zn₂ at 0.8 Å, Ba₂O₂ at 1.8 Å, O₂ at 2.2 Å", "BaZnO₂ is chiral, and the search may have laid it in either hand"], "other_endings": ["in the same DFT with BaZnO₂ ending in Ba₂O, O₂ at 0.6 Å, Zn₂ at 1.4 Å, Ba₂O₂ at 2.4 Å, which ranks 0.35 J/m² behind: valence offset +1.48 eV, conduction offset −0.73 eV, dipole +0.37 eV and work of separation 1.16 J/m², with a bare ionisation energy of 4.34 eV for BaZnO₂ and O–Ba nearest across (its joined cell's furthest atom, of Ba, moved 0.65 Å)", "in the same DFT with BaZnO₂ ending in BaO₂, Zn₂ at 1.1 Å, Ba₂O₂ at 2.1 Å, O₂ at 2.5 Å, which ranks 0.52 J/m² behind: valence offset +0.89 eV, conduction offset −1.32 eV, dipole +0.82 eV and work of separation 0.95 J/m², with a bare ionisation energy of 5.37 eV for BaZnO₂ and O–Ba nearest across (its joined cell's furthest atom, of O, moved 0.72 Å)"], "bonding": "shortest distance across 2.07 Å (Zn–O, the film's atom first); contacts within 1.17 times their covalent radii and 0.7 Å of both atoms' shortest: Zn–O 4.8 per nm² at 2.07–2.19 Å, O–Ba 8.0 per nm² at 2.57–2.88 Å, Zn–Ba 3.2 per nm² at 3.04–3.21 Å, Ba–O 1.6 per nm² at 3.13 Å, Ba–Nb 3.2 per nm² at 3.60–3.65 Å", "structure": {"cell_A": [[6.006, 0.0, 0.0], [0.0, 10.403, 0.0], [0.0, 0.0, 53.76]], "symbols": "Ba O O O Nb O Ba O Nb O O O Ba Ba O O O Nb O Ba O Nb O O O Ba Ba O O O Nb O Ba O Nb O O O Ba Ba O O O Nb O Ba O Nb O O O Ba Ba O O O Nb O Ba O Nb O O O Ba Ba O O O Nb O Ba O Nb O O O Ba O Ba Ba O O Zn Zn O O Ba Ba O O Zn Zn O O Ba Ba O O Zn Zn O O Ba Ba O O Zn Zn O O Ba Ba O O Zn Zn O O Ba Ba O O Zn Zn O O Ba Ba O O Zn Zn O O Ba Ba O O Zn Zn O O Ba Ba O O Zn Zn O", "substrate_atoms": 78, "positions_from_the_learned_potential_A": [[3.0, 5.2, 7.05], [4.67, 2.22, 7.64], [1.75, 2.94, 7.65], [5.59, 5.25, 7.62], [3.0, 1.73, 8.26], [3.01, 5.19, 9.48], [6.0, 3.48, 9.7], [3.01, 1.7, 10.1], [3.0, 5.2, 11.33], [1.5, 4.33, 11.94], [4.51, 4.33, 11.94], [0.0, 1.74, 11.94], [3.0, 1.73, 12.64], [6.01, 3.47, 14.03], [1.51, 0.87, 14.73], [4.5, 0.87, 14.73], [3.0, 3.46, 14.73], [3.0, 5.2, 15.35], [6.01, 3.47, 16.59], [3.0, 1.73, 16.89], [0.0, 0.0, 17.19], [0.0, 3.47, 18.43], [4.5, 2.6, 19.06], [1.51, 2.6, 19.06], [3.0, 0.01, 19.06], [0.0, 0.0, 19.75], [3.0, 1.73, 21.15], [1.51, 4.34, 21.85], [4.5, 4.34, 21.85], [0.0, 1.73, 21.85], [6.0, 3.46, 22.48], [3.18, 1.24, 23.72], [0.05, 0.2, 24.02], [0.08, 3.17, 24.3], [3.16, 1.77, 25.49], [1.65, 1.08, 26.32], [4.64, 1.04, 26.36], [3.16, 3.57, 25.82], [0.14, 3.45, 26.88], [6.0, 10.4, 7.05], [1.67, 7.42, 7.64], [4.75, 8.14, 7.65], [2.59, 0.05, 7.62], [6.01, 6.93, 8.26], [0.01, 10.39, 9.48], [3.0, 8.68, 9.7], [0.01, 6.9, 10.1], [0.0, 0.0, 11.33], [4.5, 9.53, 11.94], [1.51, 9.53, 11.94], [3.0, 6.94, 11.94], [0.0, 6.94, 12.64], [3.0, 8.67, 14.03], [4.51, 6.07, 14.73], [1.5, 6.07, 14.73], [0.0, 8.66, 14.73], [0.0, 10.4, 15.35], [3.0, 8.67, 16.59], [0.0, 6.94, 16.89], [3.0, 5.2, 17.19], [3.0, 8.67, 18.43], [1.5, 7.8, 19.06], [4.51, 7.8, 19.06], [0.0, 5.21, 19.06], [3.0, 5.2, 19.75], [6.01, 6.94, 21.15], [4.51, 9.54, 21.85], [1.5, 9.54, 21.85], [3.0, 6.93, 21.85], [3.01, 8.67, 22.47], [5.74, 6.39, 23.82], [2.96, 5.4, 23.97], [2.96, 8.34, 24.28], [5.84, 6.86, 25.59], [4.42, 6.15, 26.62], [1.39, 6.14, 26.34], [5.92, 8.65, 25.86], [2.81, 8.81, 26.81], [4.57, 5.88, 46.6], [5.86, 3.66, 46.42], [3.46, 8.11, 46.71], [1.65, 7.06, 45.7], [4.72, 1.53, 46.0], [3.09, 1.53, 45.19], [5.88, 6.61, 45.38], [1.8, 2.84, 44.76], [4.83, 8.07, 44.54], [3.02, 5.4, 44.33], [0.05, 0.07, 44.3], [5.76, 5.02, 44.03], [2.69, 10.37, 44.06], [0.62, 3.51, 43.22], [3.48, 8.78, 43.28], [5.75, 2.01, 42.38], [2.69, 7.27, 42.33], [3.07, 1.76, 42.04], [0.01, 7.0, 42.16], [1.97, 4.16, 41.86], [4.87, 9.46, 41.88], [2.79, 5.71, 41.04], [5.8, 0.51, 41.04], [1.56, 0.51, 40.26], [4.56, 5.72, 40.26], [0.11, 3.51, 39.95], [3.11, 8.71, 39.95], [1.56, 6.51, 39.64], [4.57, 1.31, 39.64], [2.79, 1.31, 38.87], [5.8, 6.51, 38.87], [1.89, 2.81, 38.04], [4.9, 8.01, 38.04], [3.03, 5.27, 37.76], [0.03, 0.07, 37.76], [5.67, 5.01, 37.5], [2.67, 10.21, 37.5], [0.56, 3.51, 36.68], [3.56, 8.71, 36.68], [5.68, 2.01, 35.85], [2.67, 7.21, 35.85], [3.03, 1.75, 35.6], [0.02, 6.96, 35.6], [1.89, 4.21, 35.32], [4.9, 9.42, 35.32], [2.79, 5.71, 34.49], [5.8, 0.51, 34.49], [1.56, 0.51, 33.71], [4.56, 5.72, 33.71], [0.11, 3.51, 33.41], [3.11, 8.71, 33.41], [1.56, 6.51, 33.1], [4.57, 1.31, 33.1], [2.77, 1.34, 32.37], [5.81, 6.5, 32.31], [1.89, 2.81, 31.44], [5.04, 8.03, 31.51], [3.03, 5.28, 31.16], [5.95, 0.03, 31.19], [5.71, 5.02, 30.88], [2.71, 10.18, 31.18], [0.57, 3.51, 30.08], [2.91, 8.86, 29.84], [5.74, 2.02, 29.08], [2.81, 7.04, 29.14], [2.93, 1.55, 29.13], [5.8, 7.34, 29.17], [1.99, 4.11, 28.7], [4.37, 9.61, 28.72], [2.74, 5.6, 27.8], [5.83, 0.26, 28.02], [1.28, 9.62, 28.73]], "relaxed_positions_A": [[3.0, 5.2, 7.05], [4.67, 2.22, 7.64], [1.75, 2.94, 7.65], [5.59, 5.25, 7.62], [3.0, 1.73, 8.26], [3.01, 5.19, 9.48], [6.0, 3.48, 9.7], [3.01, 1.7, 10.1], [3.0, 5.2, 11.33], [1.5, 4.33, 11.94], [4.51, 4.33, 11.94], [0.0, 1.74, 11.94], [3.0, 1.73, 12.64], [6.01, 3.47, 14.03], [1.51, 0.87, 14.73], [4.5, 0.87, 14.73], [3.0, 3.46, 14.73], [3.0, 5.2, 15.35], [6.01, 3.47, 16.59], [3.0, 1.73, 16.89], [0.0, 0.0, 17.19], [0.0, 3.47, 18.43], [4.5, 2.6, 19.06], [1.51, 2.6, 19.06], [3.0, 0.01, 19.06], [0.0, 0.0, 19.75], [3.0, 1.73, 21.15], [1.51, 4.34, 21.85], [4.5, 4.34, 21.85], [0.0, 1.73, 21.85], [6.01, 3.47, 22.48], [3.14, 1.25, 23.71], [0.06, 0.19, 24.03], [0.08, 3.18, 24.29], [3.15, 1.77, 25.49], [1.64, 1.07, 26.32], [4.64, 1.03, 26.35], [3.15, 3.56, 25.81], [0.13, 3.45, 26.89], [6.0, 10.4, 7.05], [1.67, 7.42, 7.64], [4.75, 8.14, 7.65], [2.59, 0.05, 7.62], [6.01, 6.93, 8.26], [0.01, 10.39, 9.48], [3.0, 8.68, 9.7], [0.01, 6.9, 10.1], [0.0, 0.0, 11.33], [4.5, 9.53, 11.94], [1.51, 9.53, 11.94], [3.0, 6.94, 11.94], [0.0, 6.94, 12.64], [3.0, 8.67, 14.03], [4.51, 6.07, 14.73], [1.5, 6.07, 14.73], [0.0, 8.66, 14.73], [0.0, 10.4, 15.35], [3.0, 8.67, 16.59], [0.0, 6.94, 16.89], [3.0, 5.2, 17.19], [3.0, 8.67, 18.43], [1.5, 7.8, 19.06], [4.51, 7.8, 19.06], [0.0, 5.21, 19.06], [3.0, 5.2, 19.75], [6.01, 6.94, 21.15], [4.51, 9.54, 21.85], [1.5, 9.54, 21.85], [3.0, 6.93, 21.85], [3.01, 8.67, 22.47], [5.75, 6.41, 23.8], [2.95, 5.4, 23.99], [2.96, 8.36, 24.28], [5.84, 6.86, 25.59], [4.41, 6.16, 26.6], [1.4, 6.14, 26.32], [5.93, 8.66, 25.87], [2.81, 8.8, 26.84], [4.57, 5.89, 46.59], [5.87, 3.67, 46.41], [3.46, 8.12, 46.71], [1.66, 7.07, 45.69], [4.72, 1.54, 46.0], [3.09, 1.54, 45.18], [5.89, 6.62, 45.37], [1.8, 2.85, 44.76], [4.84, 8.08, 44.53], [3.02, 5.41, 44.33], [0.05, 0.08, 44.29], [5.76, 5.03, 44.03], [2.69, 10.38, 44.06], [0.62, 3.52, 43.22], [3.49, 8.78, 43.27], [5.75, 2.02, 42.38], [2.69, 7.28, 42.33], [3.07, 1.77, 42.04], [0.01, 7.01, 42.15], [1.98, 4.17, 41.85], [4.87, 9.47, 41.87], [2.8, 5.72, 41.03], [5.8, 0.52, 41.03], [1.56, 0.52, 40.25], [4.57, 5.73, 40.25], [0.11, 3.52, 39.95], [3.12, 8.72, 39.95], [1.57, 6.52, 39.64], [4.57, 1.32, 39.64], [2.8, 1.32, 38.86], [5.8, 6.52, 38.86], [1.9, 2.82, 38.03], [4.9, 8.02, 38.03], [3.03, 5.28, 37.75], [0.03, 0.08, 37.75], [5.68, 5.02, 37.49], [2.67, 10.22, 37.49], [0.56, 3.52, 36.67], [3.56, 8.72, 36.67], [5.68, 2.02, 35.85], [2.68, 7.22, 35.85], [3.03, 1.76, 35.59], [0.03, 6.96, 35.59], [1.9, 4.22, 35.31], [4.9, 9.43, 35.31], [2.8, 5.72, 34.48], [5.8, 0.52, 34.48], [1.56, 0.52, 33.7], [4.57, 5.73, 33.7], [0.11, 3.52, 33.4], [3.12, 8.72, 33.4], [1.57, 6.52, 33.09], [4.57, 1.32, 33.09], [2.77, 1.36, 32.37], [5.81, 6.51, 32.31], [1.89, 2.82, 31.43], [4.98, 8.01, 31.46], [3.03, 5.3, 31.16], [5.96, 0.04, 31.2], [5.71, 5.04, 30.85], [2.71, 10.19, 31.17], [0.57, 3.51, 30.07], [2.95, 8.84, 29.88], [5.74, 2.02, 29.07], [2.81, 7.04, 29.12], [2.93, 1.54, 29.13], [5.82, 7.34, 29.16], [2.0, 4.09, 28.67], [4.38, 9.6, 28.72], [2.74, 5.59, 27.8], [5.84, 0.25, 28.0], [1.29, 9.62, 28.74]], "largest_force_eV_per_A": 0.041}, "notes_on_the_results": {"warnings": ["BaZnO₂'s bare levels, and so the dipole, are those of its partly filled plane, and may be far from a real surface's. So may the line-up, where the crystals hardly bond.", "The joined cell has rearranged, moving an atom of O in BaZnO₂ by 2.1 Å, and another search could end elsewhere.", "Alone, the slab of BaZnO₂ has rearranged, moving an atom of O by 2.2 Å, much as in the joined cell. Its bare levels are that slab's, and the work is measured against it."]}, "run_times": ["structure search with the learned potential PET-MAD and D3 (150 atoms): 536 s on 16 vCPUs (AMD EPYC).", "r²SCAN+rVV10 potentials and edges of a bulk crystal in our DFT code, 2 runs (12 to 13 atoms): 6 to 10 s each on 16 vCPUs (AMD EPYC, Intel Xeon).", "HSE06 band edges of a bulk crystal in our DFT code, 2 runs (12 to 13 atoms): 11 to 13 s each on 16 vCPUs (AMD EPYC).", "r²SCAN+rVV10 relaxation of a slab in our DFT code, 7 runs (72 to 150 atoms): 83 to 675 s each on 16 vCPUs (Intel Xeon).", "r²SCAN+rVV10 single point of a slab in our DFT code, 7 runs (72 to 150 atoms): 42 to 213 s each on 16 vCPUs (Intel Xeon)."]}